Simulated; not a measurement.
{"property": "segregation of a dopant, solute or vacancy to a planar fault", "host": "InN", "host_structure": "wurtzite", "fault": "I2 stacking fault on (0 0 0 1)", "guest": "Ge on a site of In, at a charge of +1", "series": ["Guests on sites of In at the I2 stacking fault on (0 0 0 1) in wurtzite InN"], "definition": "A segregation energy is that of the cell with the guest at a site, less that with it at the reference, 11.1 Å from the fault's middle. A negative one means that the fault binds the guest. The cell has a uniform background of opposite charge, and no free carriers. The record is for this charge alone, which needn't be the stable one. The fault is polar: in r²SCAN an electron's potential energy steps by −0.19 eV across it, as the height rises towards the cation face. So a positive guest lies 0.190 eV higher anywhere above the fault, until free carriers screen the step. Its energies are shifted to count from the crystal on the other side, with the repeated cell's own field taken out. Every method takes r²SCAN's step, so they agree more than they otherwise would.", "method": "r²SCAN, with plane waves and PAW, in a fixed periodic cell of 192 sites, in which the faults lie 23 Å apart and the guest 12.3 Å from its images. The learned potential PET-MAD, which knows no charge, relaxed 24 starts, with the guest or its neighbours pushed off each site. r²SCAN relaxed every atom, from each ideal site, shaken and without symmetry. The plane waves faded out smoothly about a cutoff of 510 eV, with Gaussian smearing of 0.01 eV, and energies are taken to zero width. The k-mesh was 2×2×1, shifted off Γ. The DFT code's search for lower electronic states ran on each final structure, and included magnetic ones. HSE06 and PBEsol repeated the main sites as single points on r²SCAN's structures, at 480 and 480 eV. The structures were scaled by 0.998 for PBEsol, which brings the pure host to that functional's own volume. There is no spin–orbit coupling, and no vibration or temperature. Neighbours are listed out to 2.64 Å, or to 1.22 times the nearest one's distance if that is more.", "known_errors": "No segregation energy has been checked against a measurement. Wider or longer cells moved ten guests' energies by 0.003 eV (3%) on average, and at most by 0.019. A search with about three times the starts, and harder shakes, changed one of 32 cases drawn at random by over 0.01 eV: an interstitial H, by 0.08. None of those guests had a lone pair.", "segregation_energy_on_the_site_nearest_the_fault's_middle_eV": {"r2SCAN": 0.124, "HSE06": 0.13, "PBEsol": 0.119}, "agreement": "The methods agree on the sign. They span 0.011, or 9% of their mean size.", "lowest_site_near_the_fault": {"height_ang": -5.39, "segregation_energy_eV": {"r2SCAN": -0.001, "HSE06": -0.007, "PBEsol": 0.004}}, "sites": [{"height_ang": 0.35, "segregation_energy_eV": {"r2SCAN": 0.124, "HSE06": 0.13, "PBEsol": 0.119}, "r2SCAN": {"without_the_guest": {"stacking": "cubic", "neighbours_ang": "3 N at 2.166, 1 N at 2.174", "bader_charge_e": 1.54}, "neighbours_ang": "4 N at 1.916", "move_off_the_site_ang": 0.01, "bader_charge_e": 2.0, "gap_on_a_mesh_that_misses_the_band_edges_eV": 1.03}}, {"height_ang": -2.53, "segregation_energy_eV": {"r2SCAN": 0.033, "HSE06": 0.032, "PBEsol": 0.032}, "r2SCAN": {"without_the_guest": {"stacking": "cubic", "neighbours_ang": "3 N at 2.164, 1 N at 2.174", "bader_charge_e": 1.55}, "neighbours_ang": "4 N at 1.915", "move_off_the_site_ang": 0.0, "bader_charge_e": 2.01, "gap_on_a_mesh_that_misses_the_band_edges_eV": 1.08}}, {"height_ang": 3.22, "segregation_energy_eV": {"r2SCAN": 0.186}, "r2SCAN": {"without_the_guest": {"stacking": "hexagonal", "neighbours_ang": "4 N at 2.165", "bader_charge_e": 1.54}, "neighbours_ang": "1 N at 1.911, 3 N at 1.917", "move_off_the_site_ang": 0.01, "bader_charge_e": 2.0, "gap_on_a_mesh_that_misses_the_band_edges_eV": 1.01}}, {"height_ang": -5.39, "segregation_energy_eV": {"r2SCAN": -0.001, "HSE06": -0.007, "PBEsol": 0.004}, "r2SCAN": {"without_the_guest": {"stacking": "hexagonal", "neighbours_ang": "3 N at 2.163, 1 N at 2.168", "bader_charge_e": 1.55}, "neighbours_ang": "4 N at 1.914", "move_off_the_site_ang": 0.01, "bader_charge_e": 2.01, "gap_on_a_mesh_that_misses_the_band_edges_eV": 1.13}}, {"height_ang": 8.95, "segregation_energy_eV": {"r2SCAN": 0.191}, "r2SCAN": {"without_the_guest": {"stacking": "hexagonal", "neighbours_ang": "3 N at 2.163, 1 N at 2.168", "bader_charge_e": 1.55}, "neighbours_ang": "4 N at 1.914", "move_off_the_site_ang": 0.01, "bader_charge_e": 2.02, "gap_on_a_mesh_that_misses_the_band_edges_eV": 1.05}}, {"height_ang": -11.12, "role": "the reference", "stands_at_eV": 0.0, "r2SCAN": {"without_the_guest": {"stacking": "hexagonal", "neighbours_ang": "3 N at 2.163, 1 N at 2.168", "bader_charge_e": 1.55}, "neighbours_ang": "4 N at 1.914", "move_off_the_site_ang": 0.01, "bader_charge_e": 2.02, "gap_on_a_mesh_that_misses_the_band_edges_eV": 1.09}}], "clean_fault_r2SCAN": {"energy_mJ_per_m2": 83.4, "expansion_along_the_normal_ang": 0.038, "volume_for_each_site_ang3": 15.62}, "perfect_crystal_r2SCAN": {"space_group": "P6_3mc (186)", "unstrained_cell_to_which_the_indices_refer": {"a_ang": 3.548, "b_ang": 3.548, "c_ang": 5.722, "alpha": 90.0, "beta": 90.0, "gamma": 120.0}, "bulk_modulus_at_fixed_shape_and_sites_GPa": 140, "unstrained_gap_eV": 0.08}, "structures_r2SCAN": {"about": "The atoms are those nearest the guest, in Å from it, with z along the fault's normal.", "cell_ang": [[10.643, -6.145, 0.0], [0.0, 12.289, 0.0], [-1.774, -1.024, 22.926]], "at_a_height_of_0.35_ang": ["Ge 0.000 0.000 0.000", "N 0.000 0.000 1.915", "N -1.568 -0.905 -0.627", "N 0.000 1.811 -0.627", "N 1.568 -0.905 -0.627", "In 1.763 1.018 2.824", "In -1.764 1.018 2.824", "In 0.000 -2.037 2.824", "In -1.738 -1.004 -2.861", "In 0.000 2.007 -2.861", "In 1.738 -1.003 -2.861", "In 1.769 3.030 0.001", "In 3.508 0.017 0.001", "In -1.739 -3.047 0.001", "In 1.739 -3.047 0.001", "In -3.508 0.017 0.001", "In -1.769 3.030 0.001"], "at_the_reference": ["Ge 0.000 0.000 0.000", "N 0.000 0.000 1.911", "N 1.567 0.905 -0.625", "N 0.000 -1.810 -0.625", "N -1.568 0.905 -0.625", "In 1.764 1.018 2.810", "In 0.000 -2.037 2.810", "In -1.764 1.019 2.810", "In 1.739 1.004 -2.853", "In 0.000 -2.009 -2.853", "In -1.740 1.004 -2.853", "In 1.736 3.050 -0.004", "In 3.509 -0.022 -0.005", "In -1.773 -3.028 -0.004", "In 1.773 -3.028 -0.004", "In -3.509 -0.022 -0.004", "In -1.736 3.050 -0.004", "N 0.000 0.000 -3.594"]}, "run_times": ["r²SCAN relaxation of the perfect crystal, in the DFT code (4 atoms): 14 s on 8 vCPUs (AMD EPYC).", "r²SCAN relaxation of a fault, with single points of it and of the perfect crystal, in the DFT code, 2 runs (16 to 36 atoms): 78 to 188 s each on 16 vCPUs (AMD EPYC).", "a search of a guest's sites and forms on the learned potential PET-MAD (192 atoms): 111 s on 16 vCPUs (AMD EPYC).", "r²SCAN runs of the wide cell without a guest, in the DFT code, 2 runs (192 atoms): 32 to 160 s each on 16 vCPUs (AMD EPYC, Intel Xeon).", "r²SCAN relaxation and single point of a guest at one site, in the DFT code, 6 runs (192 atoms): 364 to 981 s each on 16 vCPUs (AMD EPYC, Intel Xeon).", "HSE06 single points on r²SCAN's structures, in the DFT code (192 atoms): 95 s on one H100.", "PBEsol search for the perfect crystal's volume, in the DFT code (4 atoms): 5 s on 8 vCPUs (AMD EPYC).", "PBEsol single points on r²SCAN's structures, in the DFT code, 4 runs (192 atoms): 299 to 452 s each on 16 vCPUs (AMD EPYC 9755, Intel Xeon 6975P-C)."]}